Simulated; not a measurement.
{"formula": "BaIr2Si9", "space_group": "C2/c", "property": "elastic stiffness", "method": {"name": "r²SCAN, from the stresses under strains of about 1% with the atoms relaxed, at 0 K", "program": "dft", "known_error": "In our tests of r²SCAN on semiconductors and insulators without moments, the bulk modulus was typically 6% from the measured one (167 crystals), and the shear modulus 4%, mostly too high (57). The strained cells have tetrahedra with Blöchl's correction."}, "notes": ["The constants are the independent ones, in Voigt's notation, with x along a and y in the plane of a and b.", "The first three moduli are a polycrystal's, as Hill's means of Reuss's and Voigt's bounds, and they give the sound speeds and the Debye temperature. The hydrostatic bulk modulus is a single crystal's, in the limit of zero pressure. The minimum conductivity is Cahill's estimate of what vibrations alone would carry in the same solid fully disordered, at high temperature, and isn't the crystal's.", "An elastically stable crystal can still have unstable vibrations.", "The values leave out spin–orbit coupling.", "The remaining notes are on the crystal's structure and ground state.", "In an intermetallic compound, boride, carbide or silicide of a transition metal, the gap in r²SCAN can be too wide as well as too narrow."], "structure": {"cell": {"a": 6.244, "b": 21.378, "c": 6.245, "beta": 90.34}, "sites": [["Ba", "4e", 0, 0.1867, 0.25], ["Ir", "4e", 0, 0.5691, 0.25], ["Ir", "4e", 0, 0.932, 0.25], ["Si", "4e", 0, 0.7504, 0.25], ["Si", "8f", 0.0012, 0.3397, 0.9768], ["Si", "8f", 0.1278, 0.045, 0.1135], ["Si", "8f", 0.1288, 0.4556, 0.3873], ["Si", "8f", 0.2272, 0.1593, 0.7505]], "relaxed_in": "r²SCAN", "starting_structure": "a guess, made by putting other elements into another crystal's structure, and relaxing or resizing it with learned potentials"}, "values": {"bulk_modulus_GPa": 131, "shear_modulus_GPa": 86.5, "young_modulus_GPa": 213, "poisson_ratio": 0.23, "elastically_stable": true, "elastic_constants_GPa": {"C11": 251, "C12": 68.8, "C13": 77.5, "C22": 238, "C23": 65.9, "C33": 267, "C44": 78.6, "C55": 92.7, "C66": 81.7, "C15": 1.7, "C25": -2.4, "C35": -2.5, "C46": -7.0}, "density_g_per_cm3": 6.17, "hydrostatic_bulk_modulus_GPa": 131, "bulk_modulus_bounds_GPa": [131, 131], "shear_modulus_bounds_GPa": [86.2, 86.9], "universal_anisotropy_index": 0.05, "bulk_over_shear_modulus": 1.51, "young_moduli_along_x_y_z_GPa": [218, 211, 234], "linear_compressibilities_along_x_y_z_per_TPa": [2.48, 2.84, 2.32], "longitudinal_sound_speed_km_per_s": 6.32, "transverse_sound_speed_km_per_s": 3.74, "mean_sound_speed_km_per_s": 4.15, "debye_temperature_K": 477, "minimum_lattice_thermal_conductivity_W_per_m_K": 1.1}, "ground_state": {"method": "r²SCAN", "program": "dft", "energy_above_hull_meV_per_atom": 0, "magnetic_order": "none"}, "run_times": {"this_property": ["r²SCAN relaxation in a fixed cell for the elastic constants, 8 runs (24 atoms, 9×9×9 k-mesh): from 76 s to 4.1 min (both of those: 7 steps) on 16 vCPUs, summing to 17 min."]}}